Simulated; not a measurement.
{"material": "Amm2 BaTiO₃(100) on Fm-3m MgSe(100)", "family": "junctions of semiconductors and insulators", "design": {"substrate": "MgSe", "film": "BaTiO3 Amm2", "fit": 1}, "method": "One abrupt interface between two stoichiometric slabs in vacuum, at 0 K, with the film strained to the substrate. The bulk runs that line the slabs up are on that build too, but HSE06's edges are from an earlier one, and keep the places that they have there against the middle of r²SCAN+rVV10's gap. Indices are on the axes of each space group's standard setting. Each crystal was relaxed beforehand in r²SCAN+rVV10 in VASP. The learned potential PET-MAD ranked its faces and endings, and with D3 chose the arrangement, and but for magnetic metals and some other magnets set the film's thinning and inner displacements and each slab's far face, which DFT at first holds as they are. On earlier builds of our DFT code (PAW, 480 eV, dipole correction), r²SCAN+rVV10 first relaxed up to 6 Å on each side of the interface, and the same atoms of each slab alone, for up to three pairs of endings. The reported pair is the one that then had the highest work of separation less the cost of its two cuts, which is the potential's less what the bare slabs gain in DFT. Our DFT code's own optimiser moved every atom of the film, in the joined cell and alone, and the substrate's outer layers in the joined cell. The bare substrate stayed as it was. Band edges are those of the unstrained bulk crystals in HSE06, plus any spin–orbit shift, lined up by the atoms' potentials in each slab's middle, and followed to the interface along any field there. The spin–orbit shifts of MgSe and BaTiO₃ are from r²SCAN in VASP.", "check_against_measurements": {"summary": "The valence offsets were compared with published measurements on 103 pairs, whatever face was measured, and the conduction offsets on 40, many of them derived from measured gaps. They were 0.91 and 0.93 eV off (root mean square). Half of the valence offsets were within 0.38 eV, but 19 missed by over 1 eV, and the worst by 3.9 eV. Sorted afterwards, those with a face that is said to be made neutral by a partly filled plane, or with a warning of a field, did no better than predicting no change, and those with a gap of over 6 eV were about 1.2 eV off. The work and the dipole are unchecked. About a fifth of the library was added after this comparison: most of its magnets, ordered alloys and semimetals, every crystal of over 24 atoms, and those with Pr, Nd or a noble gas.", "properties": {"valence offset": {"bar": "missed, with a mean error in a change of 0.92 eV, against a bar of 0.35 and 1.76 for predicting no change", "least_change_taken_as_resolved": "0.95 eV"}, "conduction offset": {"bar": "missed, with a mean error in a change of 0.70 eV, against a bar of 0.35 and 1.42 for predicting no change", "least_change_taken_as_resolved": "0.95 eV"}}}, "known_limit": "Our DFT code often warns that a k-mesh, which is shifted off Γ, lacks the crystal's symmetry. For 107 bulk crystals with that warning, the HSE06 gaps were within 0.1 eV of VASP's. Its effect on the slabs is untested.", "warnings": ["Nothing tests how far the two crystals would react in time, or whether this interface could be grown. Other faces, endings or oxygen contents can give very different values."], "caution": "Some of these results are doubtful; see the notes after them.", "substrate": {"formula": "MgSe", "space_group": "Fm-3m", "lattice_lengths_A": [5.451, 5.451, 5.451], "face": "(100)", "cells_in_the_ending": 1, "outer_planes_before_relaxing": "MgSe, MgSe at 2.7 Å", "on_the_relaxed_bare_face": "each element's outermost atom lies at a depth of 0.0 Å for Se and 0.2 Å for Mg", "hse06_gap_eV": 2.54, "r2scan_rvv10_gap_without_spin_orbit_coupling_eV": 2.47, "spin_orbit_coupling_included": true, "bare_ionisation_energy_eV": 5.51, "bare_electron_affinity_eV": 2.98}, "film": {"formula": "BaTiO3", "space_group": "Amm2", "lattice_lengths_A": [3.972, 5.668, 5.683], "face": "(100)", "cells_in_the_ending": 1, "outer_planes_before_relaxing": "TiO₂, BaO at 2.0 Å", "on_the_relaxed_bare_face": "each element's outermost atom lies at a depth of 0.0 Å for O, 0.1 Å for Ti and 2.0 Å for Ba", "note": "The lattice lengths are the unstrained crystal's, and the bare levels the strained film's.", "hse06_gap_eV": 3.52, "r2scan_rvv10_gap_without_spin_orbit_coupling_eV": 2.44, "spin_orbit_coupling_included": true, "bare_ionisation_energy_eV": 7.51, "bare_electron_affinity_eV": 4.0}, "fit": "1 cell of BaTiO₃(100) on 1 of MgSe(100), with [01-1] along [011], in 14.9 Å² and 39 atoms; the film is strained by −3.8% and −4.1% in the plane, and started at +3.8% along its normal", "values": {"valence_offset_eV": -1.79, "conduction_offset_eV": -0.81, "work_of_separation_J_per_m2": 0.98, "shortest_distance_across_A": 2.66, "interface_dipole_eV": 0.21, "alignment": "staggered (type II), with the lower conduction edge in BaTiO₃ and the higher valence edge in MgSe"}, "standard_errors": {}, "definitions": {"valence_offset_eV": "The film's valence edge less the substrate's.", "conduction_offset_eV": "The film's conduction edge less the substrate's.", "work_of_separation_J_per_m2": "The energy to part the interface into two relaxed slabs, with the film still strained.", "shortest_distance_across_A": "The shortest distance between an atom of the substrate and one of the film.", "interface_dipole_eV": "How far joining raises the film's levels against the substrate's, from where a common vacuum level puts them."}, "search": ["the learned potential PET-MAD, with D3's dispersion, relaxed 32 placings of 2 pairs of endings, and has a work of separation of 1.09 J/m² for this one", "MgSe ends, before relaxing and in one cell of its face, in MgSe, MgSe at 2.7 Å", "BaTiO₃ ends, before relaxing and in one cell of its face, in TiO₂, BaO at 2.0 Å"], "other_endings": ["ranked 0.14 J/m² behind, while the films were nearly rigid, was the pair with BaTiO₃ ending in BaO, TiO₂ at 2.0 Å", "only the first pair of endings had its film freed, so the others' values aren't given"], "bonding": "shortest distance across 2.66 Å (Ti–Se, the film's atom first); contacts within 1.17 times their covalent radii and 0.7 Å of both atoms' shortest: Ti–Se 6.7 per nm² at 2.66 Å", "structure": {"cell_A": [[3.854, 0.0, 0.0], [0.0, 3.854, 0.0], [0.0, 0.0, 51.2]], "symbols": "Mg Se Mg Se Mg Se Mg Se Mg Se Mg Se Mg Se Ba O Ti O O Ba O Ti O O Ba O Ti O O Ba O Ti O O Ba O Ti O O", "substrate_atoms": 14, "positions_from_the_learned_potential_A": [[0.01, 3.85, 7.01], [1.93, 1.92, 6.8], [1.93, 1.93, 9.53], [3.85, 3.85, 9.64], [0.0, 3.85, 12.33], [1.93, 1.93, 12.33], [1.93, 1.93, 15.05], [0.0, 3.85, 15.05], [0.0, 3.85, 17.78], [1.93, 1.93, 17.78], [1.92, 1.93, 20.45], [3.85, 0.0, 20.53], [0.01, 3.85, 23.2], [1.94, 1.92, 23.27], [3.82, 0.04, 44.38], [1.89, 1.97, 44.4], [1.89, 1.97, 42.4], [3.82, 1.97, 42.43], [1.89, 0.04, 42.43], [3.82, 0.05, 40.33], [1.89, 1.97, 40.39], [1.91, 2.01, 38.16], [3.82, 1.94, 38.33], [1.87, 0.03, 38.33], [3.82, 0.06, 36.18], [1.9, 1.97, 36.32], [1.91, 2.01, 34.04], [3.82, 1.94, 34.21], [1.87, 0.03, 34.21], [3.82, 0.06, 32.06], [1.9, 1.97, 32.2], [1.89, 1.98, 29.95], [3.83, 1.98, 30.06], [1.9, 0.05, 30.06], [3.81, 0.06, 27.94], [1.9, 1.97, 28.04], [1.83, 2.03, 25.96], [0.01, 1.95, 25.97], [1.93, 0.01, 25.97]], "relaxed_positions_A": [[0.01, 3.85, 7.01], [1.93, 1.92, 6.8], [1.93, 1.93, 9.53], [3.85, 3.85, 9.64], [0.0, 3.85, 12.33], [1.93, 1.93, 12.33], [1.93, 1.93, 15.05], [0.0, 3.85, 15.05], [0.0, 3.85, 17.78], [1.93, 1.93, 17.78], [1.93, 1.93, 20.46], [3.85, -0.0, 20.55], [0.0, 3.85, 23.49], [1.93, 1.93, 23.18], [3.85, 0.0, 44.11], [1.92, 1.93, 44.11], [1.92, 1.93, 42.16], [3.85, 1.93, 42.15], [1.92, 0.0, 42.15], [3.85, 0.0, 40.06], [1.92, 1.93, 40.07], [1.92, 1.93, 38.04], [3.85, 1.93, 38.04], [1.92, 0.0, 38.04], [3.85, 0.0, 35.99], [1.92, 1.93, 35.99], [1.92, 1.93, 33.95], [3.85, 1.93, 33.95], [1.92, 0.0, 33.95], [3.85, 0.0, 31.9], [1.92, 1.93, 31.91], [1.93, 1.93, 29.87], [3.85, 1.93, 29.87], [1.92, 0.0, 29.87], [3.86, -0.0, 27.79], [1.92, 1.93, 27.82], [1.94, 1.91, 25.84], [-0.01, 1.94, 25.77], [1.91, 0.01, 25.77]], "largest_force_eV_per_A": 0.024}, "notes_on_the_results": {"warnings": ["The slab of BaTiO₃ carries a field, by which its levels are put 0.19 eV higher at the interface than in its middle. The values are less sure for that.", "In the slab of BaTiO₃, the elements' potentials have shifted from the bulk's by amounts that differ by 0.32 eV, and their mean places its edges.", "Alone, the slab of BaTiO₃ has states deep in its gap, as a face that isn't fully reconstructed does. Its bare levels, the dipole and the work may therefore be far from a real surface's, and so may the line-up where the crystals hardly bond.", "The film is thin, and has vacuum above it, so one under an electrode could keep more polarisation. Where the cell is wide enough, it may have lost its field by splitting into columns that are polarised in opposite directions, in a pattern that depends on the cell and can differ between the joined cell and the film alone. The comparison with measurements had nearly rigid films, and doesn't test a freed one.", "The pairs of endings were ranked with nearly rigid films, and another could come first if its film were freed too. The standard errors don't allow for that, or for a tie."]}, "run_times": ["structure search with the learned potential PET-MAD and D3 (39 atoms): 166 s on 16 vCPUs (AMD EPYC).", "r²SCAN+rVV10 potentials and edges of a bulk crystal in our DFT code, 2 runs (2 to 5 atoms): 5 to 17 s each on 16 vCPUs (AMD EPYC, Intel Xeon).", "HSE06 band edges of a bulk crystal in our DFT code, 2 runs (2 to 5 atoms): 6 to 19 s each on 16 vCPUs (AMD EPYC, Intel Xeon).", "r²SCAN+rVV10 relaxation of a slab in our DFT code, 4 runs (14 to 39 atoms): 29 to 350 s each on 16 vCPUs (AMD EPYC).", "r²SCAN+rVV10 single point of a slab in our DFT code, 4 runs (14 to 39 atoms): 17 to 130 s each on 16 vCPUs (AMD EPYC).", "r²SCAN+rVV10 relaxation of a slab in our DFT code (25 atoms): 139 s on 16 vCPUs (AMD EPYC).", "r²SCAN+rVV10 single point of a slab in our DFT code (25 atoms): 69 s on 16 vCPUs (AMD EPYC).", "r²SCAN+rVV10 single point of a slab in our DFT code, 5 runs (14 to 39 atoms): 18 to 223 s each on 8 vCPUs (AMD EPYC, Intel Xeon).", "potentials and band edges of a bulk crystal in our DFT code, in r²SCAN+rVV10, 2 runs (2 to 5 atoms): 5 to 16 s each on 16 vCPUs (AMD EPYC, Intel Xeon).", "r²SCAN+rVV10 relaxation of a slab in our DFT code, by its own optimiser, 2 runs (25 to 39 atoms): 115 to 129 s each on 16 vCPUs (Intel Xeon).", "HSE06 band edges of MgSe, at listed points and over the zone, in our DFT code (2 atoms): 5 s on 16 vCPUs (AMD EPYC).", "HSE06 band edges of BaTiO₃, at listed points and over the zone, in our DFT code (5 atoms): 12 s on 16 vCPUs (Intel Xeon)."]}